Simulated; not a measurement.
{"formula": "HfPd4Au3", "space_group": "P4/mmm", "property": "plasma frequency and Fermi velocity", "method": {"name": "r²SCAN", "program": "The DFT code and BoltzTraP2 26.3.1", "known_error": "In our tests on 28 metals, its plasma frequencies missed the measured ones by 13% in the median and were mostly too high, most of all in the magnets Fe and FeSn, at 1.7 and 2.6 times the measured."}, "notes": ["BoltzTraP2 interpolated the bands from 160 irreducible k-points. The sums over the Fermi surface are at 300 K, without spin–orbit coupling. The plasma frequency is Drude's, unscreened. All electrons are taken to have one mean free path λ, which isn't calculated. Correlations that make electrons heavier are left out."], "values": {"plasma_frequency_eV": 4.0, "rms_fermi_velocity_1e5_m_per_s": 6.8, "resistivity_times_mean_free_path_1e-16_ohm_m2": 22.7, "lowest_plasma_frequency_eV": 2.96, "highest_plasma_frequency_eV": 4.43, "resistivity_times_mean_free_path_along_best_axis_1e-16_ohm_m2": 19.1, "resistivity_times_mean_free_path_along_worst_axis_1e-16_ohm_m2": 36.0}, "structure": {"cell": {"a": 4.101, "c": 7.772}, "sites": [["Hf", "1a", 0, 0, 0], ["Pd", "4i", 0, 0.5, 0.243], ["Au", "1b", 0, 0, 0.5], ["Au", "1c", 0.5, 0.5, 0], ["Au", "1d", 0.5, 0.5, 0.5]], "relaxed_in": "r²SCAN", "starting_structure": "a guess, made by putting other elements into another crystal's structure, and relaxing or resizing it with learned potentials"}, "ground_state": {"method": "r²SCAN", "program": "dft", "energy_above_hull_meV_per_atom": 0, "magnetic_order": "none"}, "notes_on_the_results": {"notes": ["The plasma frequency is 4.43 eV in the ab plane and 2.96 along c, with a root mean square of 4.00. On their own k-mesh, these sums have 0.22 states per eV and atom at the Fermi level.", "The resistivity times λ is 19.1 × 10⁻¹⁶ Ω m² in the ab plane and 36.0 along c, with a harmonic mean of 22.7."]}, "run_times": {"this_property": ["r²SCAN single point with band energies, 2 runs (8 atoms, 384 k-points): 14 s (bands at 65 k-points) and 21 s (bands at 160 k-points) on 4 vCPUs (AMD EPYC).", "r²SCAN single point with band energies (8 atoms, 384 k-points, bands at 320 k-points): 13 s on 16 vCPUs (AMD EPYC).", "BoltzTraP2, band interpolation and Boltzmann transport, 2 runs (8 atoms, 5 bands): 8 s (65 irreducible k-points) and 10 s (160 irreducible k-points) on 4 vCPUs (AMD EPYC).", "Together these used 7.0 vCPU-minutes."]}}